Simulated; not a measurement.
{"film": "amorphous In–Ga–Zn oxide (In:Ga:Zn = 3:1:1)", "defect": "one added O", "series": "Added O atoms in amorphous In–Ga–Zn oxide (In:Ga:Zn = 3:1:1), from site to site", "method": "Plane-wave PAW DFT in our DFT code, at the one k-point (¼, ¼, ¼) and at the film's own fixed lattice. r²SCAN found the structures, with the middle of a smooth cutoff at 330 eV in the searches and then at 540 eV. HSE06, DD-PBE0 and HISS are single points at those structures, at 510 eV. DD-PBE0 has 1/ε∞ = 0.26 of exact exchange, by the film's calculated ε∞, and HISS is a double range-separated hybrid. An even number of electrons was relaxed without spin, and then tested for a lower magnetic state in r²SCAN, but in the hybrids only at a peroxide's saddles with a narrow gap. \"HSE06, relaxed\" is no single point, but has each structure converged again in HSE06. At each charge DFT relaxed starting structures about the site. Where a first round of those gave a form of the wanted sort, with an even number of electrons, a learned potential proposed more. The lowest form of that sort was taken, which needn't be the lowest in the cell. Where hops were searched, it then settled, step by step, into any lower minimum that it reaches with its charge kept, either over less than 0.2 eV or, if that minimum is no hop away, by a way no higher than its lowest hop. The film wasn't annealed about it. At −2 the added O is an oxide ion like the rest, and is taken to be the one that is left over when all O are matched to the perfect film's sites by the least movement. At 0 two O are bonded, as a peroxide. The first starts lay within about 3.5 Å of the chosen O, and were followed wherever they relaxed to. The charge −1, which has one hole within 4.2 Å of the added O, was searched from their forms. A single hole counts as trapped if two atoms have at least 0.45 of its spin in r²SCAN, by Hirshfeld's moments. r²SCAN tends to spread a hole, and to distort the film too little about it. It may find none where a hybrid would, and the hybrids' single points may bind one too weakly. That, or a missed form, would make the correlation energy U too low. So a hole was also relaxed in HSE06 directly, with the metals pushed back from one O near the defect, and the spin set there. It began from r²SCAN's lowest minimum, or from the form with no hole, and r²SCAN's starts may include its result. In \"HSE06, relaxed\", levels and comparisons between sites take the lower of the two forms, unless that hole went over 4.2 Å away. Where it's over 0.1 eV the lower, those comparisons leave out the other methods' values that involve this charge, as a film's means always do. They leave out those values in every method where HSE06's hole didn't stay at the defect, and r²SCAN's lies over 0.2 eV above one that spread or went elsewhere. A hop moves the defect by over 1.5 Å, or changes which anions are bonded to each other. It keeps its charge all the way, and in r²SCAN has a barrier back of at least 0.15 eV. Ways on which the charge leaves for a band weren't aimed at, and don't count. An oxide ion often moves by pushing on the next, so any O within 3 Å of it may make that move. But where the spare's own place moves no more than 1.5 Å, it's called a rearrangement, and isn't ranked among the ion's hops. A peroxide's paths were searched without spin, so a lower one on which its two holes part would be missed. A hop's barrier is r²SCAN's highest saddle over the start, with no zero-point energy or correction for images. Where it has several, those within 0.1 eV of that one were tested too, and some lower ones, as where its prefactor is large. So was every saddle at which a peroxide's bond is over 1.6 Å long, or shared with a third O, as the hybrids raise those. Its rate adds the waiting time over any of them that lengthens the wait by a quarter or more in some method. An untested one may still be the slowest. A rate is along that one way, and counts no time in any minimum but the start. A hop's end may fall further. A single hop may be undone, so these aren't the activation energies of diffusion. Climbing-image nudged elastic bands (NEBs) ran towards the likeliest neighbouring minima. A saddle was sought at each hump, and any that converged was relaxed down both sides, until saddles, or NEBs with no hump, joined the two ends, or a few rounds had run. The lowest hops found are given, with each sort of end in turn. Rates are from harmonic transition-state theory with quantum modes and no thermal expansion, times Skodje and Truhlar's tunnelling factor for a parabolic barrier. A prefactor is one saddle's rate divided by exp(−barrier/kT), so it includes the zero-point energy, which the barrier leaves out. Every method's rate has r²SCAN's prefactor, in which any other mode within 15 cm⁻¹ of zero counts as 15. The modes are the whole cell's, at the lower cutoff. Structures and charges are r²SCAN's. A way that was still unjoined after a few rounds of NEBs was dropped, unless those put it under every joined hop, in which case more were run. In, Ga and Zn count as bonded to O, F or N within 2.65, 2.35 and 2.5 Å, and to Cl within 0.35 more. Two anions are bonded within 2.1 Å, or 2.3 with Cl. A metal's count of O leaves out an added O₂. Its bond to O is broken or made if it passes that length by 0.15 Å on both sides.", "film's_making": "The film is modelled by 8 cubic, periodic and stoichiometric cells of 168 atoms, with no surface and no hydrogen of their own. A learned potential cooled each from a melt, at 10 K/ps from 1,900 to 700 K, at no pressure. r²SCAN relaxed the cells to zero pressure, though a cube keeps a shear stress of about 1 GPa, and aged them: it put a vacancy (neutral, and +2) or a proton at each O, or a hydride beside each metal atom, relaxed, undid that and relaxed again, and kept any form that was over 0.04 eV lower with no O–O or metal–metal bond. A wider search can still find lower ones. A sputtered or ALD film isn't made so, and its structure may differ.", "known_errors": "At 14 sites of seven such defects in two compositions, r²SCAN's search was repeated with about twice the starts and paths. Two, of F and Cl in an O's place, found lower starts and hadn't ended. Of the others' 14 lowest barriers, eight stayed within 0.05 eV, and six fell, by 3 to 23%, so a lower hop is often missed. Converged again in cells four times as large, in r²SCAN at the lower cutoff, 13 barriers moved by 0.06 eV (root mean square; 4% of their mean), and one of them by about 20%. Another, which moves 26 atoms, didn't converge there. At the same structures, 94 r²SCAN barriers, none of them O₂'s, differed in VASP by 0.05 eV (root mean square; 4% of their mean), and the oxide ion's by 9%. Against the RPA at the same structures, 131 barriers of F, Cl, N₂ and the oxide ion differed by 8% in r²SCAN, 4% in HSE06, 5% in DD-PBE0 and 14% in HISS (root mean squares, over their mean of 1.3 eV). But 31 of a peroxide were on average 5% under the RPA's in r²SCAN, and 28% over it in HSE06, 33% in DD-PBE0 and 55% in HISS. These defects' prefactors weren't tested, and nor was the harmonic approximation.", "lab_check": "We know of no measured barrier or rate that is surely this defect's, so these values are unchecked.", "cell": {"atoms": "In42 Ga14 Zn14 O98", "side_Å": 12.97, "film's_density_g/cm³": 6.27}, "site": "cell 8, site 148, an O that was chosen at random, apart from its cell's others", "charges": [{"charge": "−2", "start": {"it_is": "an oxide ion", "its_anions": [{"atom": "O", "its_metals_(and_how_many_O_each_has)": "Ga at 2.01 Å (5 O), Zn at 2.03 Å (4 O), Zn at 2.08 Å (5 O), In at 2.18 Å (6 O)", "Bader_charge_e": -1.3}]}, "other_charges'_lowest_forms,_with_electrons_at_the_conduction_edge": {"0": {"away_Å": 6.2, "over_this_start,_with_that_move_but_no_barrier_eV": {"r²SCAN": 0.21, "HSE06": 0.45, "DD-PBE0": 1.12, "HISS": 1.18, "HSE06, relaxed": 0.51}}, "−1": {"away_Å": 6.9, "over_this_start,_with_that_move_but_no_barrier_eV": {"r²SCAN": 0.22, "HSE06": 0.47, "DD-PBE0": 0.81, "HISS": 0.82, "HSE06, relaxed": 0.5}}}, "search": "22 relaxations at neighbouring places, 18 NEBs and 21 saddles, some of which may be the same", "hops": [{"hop": "the spare oxide ion moves on", "the_spare's_place_moves,_whichever_O_takes_it,_by_Å": 1.95, "saddles_on_the_way": 3, "film's_change": {"furthest_move": "O by 1.95 Å", "move_over_0.5_Å": "7 O, 1 In, 1 Zn and 1 Ga", "bonds_broken": "4 In–O, 1 Ga–O and 4 Zn–O", "bonds_made": "2 In–O, 2 Ga–O and 2 Zn–O"}, "saddle": {"its_unstable_mode_moves_most": "O", "moving_O's_metals": "Ga at 1.90 Å (5 O), In at 2.18 Å (5 O), In at 2.59 Å (6 O)", "atoms_within_3.5_Å_of_the_moving_O_xyz": "O 0.00 0.00 0.00; Ga -0.95 -1.60 0.39; In -1.47 1.44 0.72; Ga 0.80 -0.16 2.26; O 0.44 -1.90 1.68; O -2.50 -0.33 0.52; In 0.75 -1.11 -2.22; O -0.30 -2.51 -1.08; O -0.04 2.83 0.23; O -0.22 1.41 2.61; O 2.52 0.19 1.59; O 0.92 0.95 -2.75; Zn 0.81 2.63 -1.46; O 2.69 -1.12 -1.30; Zn -1.14 0.88 -2.91; O -2.52 1.50 -1.73; In 2.91 -1.74 0.68", "imaginary_wavenumber_cm⁻¹": 140}, "end": {"it_is": "an oxide ion", "its_anions": [{"atom": "O", "its_metals_(and_how_many_O_each_has)": "Ga at 1.87 Å (5 O), Ga at 1.87 Å (5 O), In at 2.16 Å (6 O)", "Bader_charge_e": -1.29}]}, "end_over_the_start_eV": {"r²SCAN": 0.34, "HSE06": 0.26, "DD-PBE0": 0.26, "HISS": 0.17}, "barrier_eV": {"r²SCAN": 0.69, "HSE06": 0.65, "DD-PBE0": 0.65, "HISS": 0.56, "HSE06, relaxed": 0.65}, "barrier's_range_across_methods": {"eV": 0.13, "percent_of_their_mean": 20}, "zero-point_change_eV": 0.03, "rates": {"100 °C": {"prefactor_THz": 4.4, "log10_of_the_rate_per_second": {"r²SCAN": 3.3, "HSE06": 3.8, "DD-PBE0": 3.9, "HISS": 5.0, "HSE06, relaxed": 3.9}, "range_in_decades": 1.8}, "250 °C": {"prefactor_THz": 5.4, "log10_of_the_rate_per_second": {"r²SCAN": 6.1, "HSE06": 6.4, "DD-PBE0": 6.5, "HISS": 7.3, "HSE06, relaxed": 6.5}, "range_in_decades": 1.3}, "400 °C": {"prefactor_THz": 5.9, "log10_of_the_rate_per_second": {"r²SCAN": 7.6, "HSE06": 7.9, "DD-PBE0": 7.9, "HISS": 8.6, "HSE06, relaxed": 7.9}, "range_in_decades": 1.0}}, "notes": ["At the end, relaxing in HSE06 led to another structure, with a move of 0.7 Å, so that has no value."]}, {"hop": "the spare oxide ion moves on", "the_spare's_place_moves,_whichever_O_takes_it,_by_Å": 3.67, "saddles_on_the_way": 2, "film's_change": {"furthest_move": "O by 2.32 Å", "move_over_0.5_Å": "7 O, 2 In, 2 Zn and 2 Ga", "bonds_broken": "4 In–O, 2 Ga–O and 4 Zn–O", "bonds_made": "4 In–O, 1 Ga–O and 3 Zn–O"}, "saddle": {"its_unstable_mode_moves_most": "In", "moving_O's_metals": "In at 2.14 Å (5 O), In at 2.19 Å (5 O), In at 2.23 Å (6 O)", "atoms_within_3.5_Å_of_the_moving_O_xyz": "O 0.00 0.00 0.00; In 0.76 1.36 -1.46; In -1.04 1.61 1.06; In -0.60 -1.54 1.50; In 2.35 -1.45 0.05; O -0.67 0.28 2.69; O 2.62 0.25 -1.17; O 0.61 2.85 0.04; O -2.58 -0.91 1.21; O 1.54 -1.75 1.90; O -2.71 1.43 -0.22; O 0.71 -1.14 -2.88; O -0.70 1.47 -2.86; In -3.25 -0.61 -0.79; O 1.29 -3.13 -0.64; Ga -0.87 -0.28 -3.35", "imaginary_wavenumber_cm⁻¹": 31}, "end": {"it_is": "an oxide ion", "its_anions": [{"atom": "O", "its_metals_(and_how_many_O_each_has)": "In at 2.12 Å (6 O), In at 2.17 Å (5 O), Zn at 2.19 Å (5 O), In at 2.30 Å (6 O)", "Bader_charge_e": -1.3}]}, "end_over_the_start_eV": {"r²SCAN": 0.48, "HSE06": 0.44, "DD-PBE0": 0.42, "HISS": 0.26}, "barrier_eV": {"r²SCAN": 0.78, "HSE06": 0.63, "DD-PBE0": 0.6, "HISS": 0.33, "HSE06, relaxed": 0.6}, "barrier's_range_across_methods": {"eV": 0.45, "percent_of_their_mean": 76}, "zero-point_change_eV": 0.11, "rates": {"100 °C": {"prefactor_THz": 0.26, "log10_of_the_rate_per_second": {"r²SCAN": 0.9, "HSE06": 3.0, "DD-PBE0": 3.2, "HISS": 6.9, "HSE06, relaxed": 3.3}, "range_in_decades": 6.0}, "250 °C": {"prefactor_THz": 0.44, "log10_of_the_rate_per_second": {"r²SCAN": 4.2, "HSE06": 5.6, "DD-PBE0": 5.8, "HISS": 8.5, "HSE06, relaxed": 5.9}, "range_in_decades": 4.3}, "400 °C": {"prefactor_THz": 0.56, "log10_of_the_rate_per_second": {"r²SCAN": 5.9, "HSE06": 7.1, "DD-PBE0": 7.2, "HISS": 9.3, "HSE06, relaxed": 7.3}, "range_in_decades": 3.3}}, "notes": ["At the end, relaxing in HSE06 led to another structure, with a move of 0.8 Å, so that has no value.", "Much of the cell rearranges on the way, so its barrier and prefactor may depend strongly on the cell's size."]}], "barriers_of_the_other_hops_that_were_found,_in_r²SCAN_at_the_lower_cutoff_eV": [0.96, 1.0, 1.68], "notes": ["In r²SCAN, HSE06 and relaxed HSE06, another charge's lowest form lies under the top of every hop that was found, so it may sooner change its charge. Doing so in place may take more."]}, {"charge": "0", "start": {"it_is": "a peroxide ion", "bonds": ["O–O at 1.490 Å"], "its_anions": [{"atom": "O", "its_metals_(and_how_many_O_each_has)": "In at 2.26 Å (6 O), In at 2.29 Å (6 O), In at 2.31 Å (5 O)", "Bader_charge_e": -0.72}, {"atom": "O", "its_metals_(and_how_many_O_each_has)": "In at 2.27 Å (6 O), In at 2.28 Å (6 O)", "Bader_charge_e": -0.71}]}, "other_charges'_lowest_forms,_with_electrons_at_the_conduction_edge": {"−1": {"away_Å": 1.3, "over_this_start,_with_that_move_but_no_barrier_eV": {"r²SCAN": 0.01, "HSE06": 0.02, "DD-PBE0": -0.31, "HISS": -0.35, "HSE06, relaxed": -0.02}}, "−2": {"away_Å": 6.2, "over_this_start,_with_that_move_but_no_barrier_eV": {"r²SCAN": -0.21, "HSE06": -0.45, "DD-PBE0": -1.12, "HISS": -1.18, "HSE06, relaxed": -0.51}}}, "search": "36 relaxations at neighbouring places, 11 NEBs and 16 saddles, some of which may be the same", "hops": [{"hop": "the O–O bond passes to another pair of O", "saddles_on_the_way": 1, "film's_change": {"furthest_move": "O by 1.74 Å", "move_over_0.5_Å": "1 O and 1 In", "bonds_broken": "3 In–O and 1 Zn–O", "bonds_made": "2 In–O"}, "saddle": {"its_unstable_mode_moves_most": "O", "bonds": ["O–O at 1.923 Å"], "its_anions": [{"atom": "O", "its_metals_(and_how_many_O_each_has)": "In at 2.18 Å (6 O), In at 2.22 Å (5 O), In at 2.49 Å (6 O)", "Bader_charge_e": -1.02}, {"atom": "O", "its_metals_(and_how_many_O_each_has)": "In at 2.23 Å (6 O), In at 2.33 Å (6 O), In at 2.51 Å (6 O)", "Bader_charge_e": -0.69}], "moving_O's_metals": "In at 2.23 Å (6 O), In at 2.33 Å (6 O), In at 2.51 Å (6 O)", "atoms_within_3.5_Å_of_the_moving_O_xyz": "O 0.00 0.00 0.00; O 1.12 -1.49 0.50; O -1.36 1.47 -0.67; In 0.33 -1.21 -1.85; In 2.27 0.36 0.39; In -0.63 0.94 2.25; O -1.73 -0.75 -2.09; O 1.45 1.35 2.03; O 0.68 0.72 -2.75; In -2.91 -0.04 -0.30; O -1.62 -2.45 0.44; O -2.60 0.33 1.70; In -0.23 -2.49 1.94; O 2.27 2.40 -0.44; O -0.49 3.01 1.61; In -1.48 1.39 -2.83; O 3.19 -0.32 -1.37", "imaginary_wavenumber_cm⁻¹": 308}, "end": {"it_is": "a peroxide ion", "bonds": ["O–O at 1.482 Å"], "its_anions": [{"atom": "O", "its_metals_(and_how_many_O_each_has)": "In at 2.13 Å (5 O), In at 2.14 Å (6 O)", "Bader_charge_e": -0.67}, {"atom": "O", "its_metals_(and_how_many_O_each_has)": "In at 2.17 Å (5 O), In at 2.39 Å (6 O), In at 2.50 Å (6 O), In at 2.52 Å (6 O)", "Bader_charge_e": -0.75}]}, "end_over_the_start_eV": {"r²SCAN": 0.35, "HSE06": 0.13, "DD-PBE0": 0.12, "HISS": -0.1, "HSE06, relaxed": 0.12}, "barrier_eV": {"r²SCAN": 1.14, "HSE06": 1.56, "DD-PBE0": 1.6, "HISS": 1.89, "HSE06, relaxed": 1.55}, "barrier's_range_across_methods": {"eV": 0.75, "percent_of_their_mean": 48}, "zero-point_change_eV": -0.06, "rates": {"100 °C": {"prefactor_THz": 210.0, "log10_of_the_rate_per_second": {"r²SCAN": -1.1, "HSE06": -6.8, "DD-PBE0": -7.3, "HISS": -11.2, "HSE06, relaxed": -6.7}, "range_in_decades": 10.1}, "250 °C": {"prefactor_THz": 170.0, "log10_of_the_rate_per_second": {"r²SCAN": 3.3, "HSE06": -0.8, "DD-PBE0": -1.2, "HISS": -4.0, "HSE06, relaxed": -0.7}, "range_in_decades": 7.2}, "400 °C": {"prefactor_THz": 160.0, "log10_of_the_rate_per_second": {"r²SCAN": 5.7, "HSE06": 2.5, "DD-PBE0": 2.2, "HISS": 0.0, "HSE06, relaxed": 2.6}, "range_in_decades": 5.6}}}], "barriers_of_the_other_hops_that_were_found,_in_r²SCAN_at_the_lower_cutoff_eV": [1.41, 1.73, 1.86, 2.12], "notes": ["In r²SCAN, HSE06, DD-PBE0, HISS and relaxed HSE06, another charge's lowest form lies under the top of every hop that was found, so it may sooner change its charge in a film that has free electrons. Doing so in place may take more."]}], "note_on_the_runs": "A run of rough relaxations has up to four, with the time of all and the steps of the longest.", "run_times": ["rough r²SCAN relaxations of a search, in our DFT code, 15 runs (169 atoms): 522 to 2,520 s each on 4 vCPUs (AMD EPYC, Intel Xeon).", "rough r²SCAN bands, with their saddles and descents, in our DFT code, 29 runs (169 atoms): 341 to 3,267 s each on 4 vCPUs (AMD EPYC, Intel Xeon).", "r²SCAN saddle search and single point, in our DFT code, 3 runs (169 atoms): 195 to 441 s each on 8 vCPUs (AMD EPYC).", "single points in HSE06, DD-PBE0, HISS, with the search for lower states, in our DFT code, 6 runs (169 atoms): 632 to 2,073 s each on 16 vCPUs (AMD EPYC, Intel Xeon).", "HSE06 saddle search and single point, in our DFT code, 3 runs (169 atoms): 791 to 1,630 s each on 16 vCPUs (AMD EPYC, Intel Xeon).", "r²SCAN relaxation and single point, in our DFT code, 3 runs (169 atoms): 231 to 277 s each on 8 vCPUs (AMD EPYC, Intel Xeon).", "HSE06 relaxation and single point, in our DFT code, 3 runs (169 atoms): 408 to 912 s each on 16 vCPUs (AMD EPYC, Intel Xeon).", "the whole cell's rough r²SCAN force constants, by finite differences, in our DFT code, 5 runs (169 atoms): 187 to 202 s each on one H100."]}